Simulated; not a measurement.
{"formula": "Zn4B6O12Te", "space_group": "I-43m", "property": "effective masses", "method": {"name": "r²SCAN without spin–orbit coupling or phonons, as the bare bands' conductivity masses, averaged over each edge's carriers at 300 K", "program": "The DFT code and BoltzTraP2 26.3.1", "known_error": "We have no test on bands as narrow as its holes', whose masses depend strongly on the functional, and whose real carriers often hop as small polarons, while in our tests the electrons' masses of 12 semiconductors were 8% off HSE06's."}, "notes": ["The distance to the next band is the least at one k-point, among the states within 0.1 eV of the edge.", "Spin–orbit coupling on its heavy atoms can change the masses markedly.", "Spin–orbit coupling splits a degenerate valence top, and in our tests on nine cubic crystals made the holes' density-of-states mass 1.8 times lighter.", "The remaining notes are on the crystal's structure and ground state.", "The gap in r²SCAN is typically 20 to 30% too narrow, by our tests.", "With spin–orbit coupling a gap in r²SCAN is usually too narrow, so it needn't be nearer the real one than the gap without."], "values": {"electron_mass_mₑ": 0.45, "electron_density_of_states_mass_mₑ": 0.44, "effective_density_of_conduction_states_at_300_K_per_cm3": 7.3e+18, "conduction_bottom_at": "Γ", "distance_to_the_next_conduction_band_eV": 1.21, "hole_mass_mₑ": 4.5, "hole_density_of_states_mass_mₑ": 12, "effective_density_of_valence_states_at_300_K_per_cm3": 1.1e+21, "valence_top_at": "Γ", "distance_to_the_next_valence_band_eV": 0.0}, "structure": {"cell": {"a": 7.751}, "sites": [["Zn", "8c", 0.1872, 0.1872, 0.1872], ["B", "12d", 0.25, 0.5, 0], ["O", "24g", 0.145, 0.145, 0.4334], ["Te", "2a", 0, 0, 0]], "relaxed_in": "r²SCAN", "starting_structure": "a guess, made by putting other elements into another crystal's structure, and relaxing or resizing it with learned potentials"}, "ground_state": {"method": "r²SCAN", "program": "dft", "energy_above_hull_meV_per_atom": 1, "magnetic_order": "none"}, "notes_on_the_results": {"notes": ["Three bands meet at the valence top."]}, "run_times": {"this_property": ["r²SCAN single point with band energies, 3 runs (23 atoms, 4×4×4 k-mesh): from 10 s (bands at 1 k-point) to 20 s (bands at 16 k-points) on 4 vCPUs (AMD EPYC), summing to 43 s.", "r²SCAN single point with band energies, 4 runs (23 atoms, 4×4×4 k-mesh): from 15 s (bands at 83 k-points) to 39 s (bands at 320 k-points) on 16 vCPUs (AMD EPYC), summing to 94 s.", "BoltzTraP2, band interpolation and Boltzmann transport (23 atoms, 4 bands, 210 irreducible k-points): 7 s on 4 vCPUs (AMD EPYC).", "Together these used 28 vCPU-minutes."]}}